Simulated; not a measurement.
{"material": "F-43m GaP(100) on Fm-3m MnSe(100)", "family": "junctions of semiconductors and insulators", "design": {"substrate": "MnSe", "film": "GaP", "fit": 1}, "method": "One abrupt interface between two stoichiometric slabs in vacuum, at 0 K, with the film strained to the substrate. Indices are on the axes of each space group's standard setting. Each crystal was relaxed beforehand in r²SCAN+rVV10 in VASP. The learned potential PET-MAD ranked its faces and endings, and with D3 chose the arrangement, and but for magnetic metals and some other magnets set the film's thinning and inner displacements and each slab's far face, which DFT holds as they are. r²SCAN+rVV10 in our DFT code (PAW, 480 eV, dipole correction) relaxed up to 6 Å on each side of the interface, and the same atoms of each slab alone, for up to three pairs of endings. The values are those of the pair with the highest work of separation less the cost of its two cuts, which is the potential's less what the bare slabs gain in DFT. Band edges are those of the unstrained bulk crystals in HSE06, plus any spin–orbit shift from r²SCAN in VASP, lined up by the atoms' potentials in each slab's middle, and followed to the interface along any field there.", "check_against_measurements": {"summary": "The valence offsets were compared with published measurements on 103 pairs, whatever face was measured, and the conduction offsets on 40, many of them derived from measured gaps. They were 0.91 and 0.93 eV off (root mean square). Half of the valence offsets were within 0.38 eV, but 19 missed by over 1 eV, and the worst by 3.9 eV. Sorted afterwards, those with a face that is said to be made neutral by a partly filled plane, or with a warning of a field, did no better than predicting no change, and those with a gap of over 6 eV were about 1.2 eV off. The work and the dipole are unchecked. About a fifth of the library was added after this comparison: most of its magnets, ordered alloys and semimetals, every crystal of over 24 atoms, and those with Pr, Nd or a noble gas.", "properties": {"valence offset": {"bar": "missed, with a mean error in a change of 0.92 eV, against a bar of 0.35 and 1.76 for predicting no change", "least_change_taken_as_resolved": "0.95 eV"}, "conduction offset": {"bar": "missed, with a mean error in a change of 0.70 eV, against a bar of 0.35 and 1.42 for predicting no change", "least_change_taken_as_resolved": "0.95 eV"}}}, "known_limit": "Our DFT code often warns that a k-mesh, which is shifted off Γ, lacks the crystal's symmetry. For 107 bulk crystals with that warning, the HSE06 gaps were within 0.1 eV of VASP's. Its effect on the slabs is untested.", "warnings": ["HSE06 can miss a magnet's gap by over 1 eV. It makes those of iron(III)'s and chromium(III)'s oxides too wide, and those of manganese(II)'s compounds too narrow.", "Nothing tests how far the two crystals would react in time, or whether this interface could be grown. Other faces, endings or oxygen contents can give very different values."], "caution": "Some of these results are doubtful; see the notes after them.", "substrate": {"formula": "MnSe", "space_group": "Fm-3m", "lattice_lengths_A": [5.398, 5.398, 5.398], "face": "(100)", "cells_in_the_ending": 1, "outer_planes_before_relaxing": "Mn₂Se₂, Mn₂Se₂ at 2.7 Å", "on_the_relaxed_bare_face": "each element's outermost atom lies at a depth of 0.0 Å for Se and 0.3 Å for Mn", "space_group_note": "The group is that without the spins. The cell was relaxed in a magnetic order of lower symmetry.", "hse06_gap_eV": 2.2, "r2scan_rvv10_gap_without_spin_orbit_coupling_eV": 1.45, "spin_orbit_coupling_included": true, "bare_ionisation_energy_eV": 4.96, "bare_electron_affinity_eV": 2.76}, "film": {"formula": "GaP", "space_group": "F-43m", "lattice_lengths_A": [5.434, 5.434, 5.434], "face": "(100)", "cells_in_the_ending": 2, "outer_planes_before_relaxing": "Ga, P₂ at 1.4 Å, Ga₂ at 2.7 Å", "on_the_relaxed_bare_face": "each element's outermost atom lies at a depth of 0.0 Å for Ga and 0.2 Å for P", "note": "The lattice lengths are the unstrained crystal's, and the bare levels the strained film's.", "hse06_gap_eV": 2.21, "r2scan_rvv10_gap_without_spin_orbit_coupling_eV": 1.79, "spin_orbit_coupling_included": true, "bare_ionisation_energy_eV": 5.25, "bare_electron_affinity_eV": 3.04}, "fit": "4 cells of GaP(100) on 2 of MnSe(100), with [01-1] along [01-1], in 58.3 Å² and 128 atoms; the film is strained by −0.6% and −0.7% in the plane and +0.6% along its normal", "values": {"valence_offset_eV": 0.12, "conduction_offset_eV": 0.13, "work_of_separation_J_per_m2": 1.1, "shortest_distance_across_A": 2.62, "interface_dipole_eV": 0.42, "alignment": "between types I and II, as the two valence edges are nearly level"}, "standard_errors": {}, "definitions": {"valence_offset_eV": "The film's valence edge less the substrate's.", "conduction_offset_eV": "The film's conduction edge less the substrate's.", "work_of_separation_J_per_m2": "The energy to part the interface into two relaxed slabs, with the film still strained.", "shortest_distance_across_A": "The shortest distance between an atom of the substrate and one of the film.", "interface_dipole_eV": "How far joining raises the film's levels against the substrate's, from where a common vacuum level puts them."}, "search": ["the learned potential PET-MAD, with D3's dispersion, relaxed 32 placings of 2 pairs of endings, and has a work of separation of 0.97 J/m² for this one", "MnSe ends, before relaxing and in one cell of its face, in Mn₂Se₂, Mn₂Se₂ at 2.7 Å", "GaP(100) is made neutral by a partly filled outer plane, and ends, before relaxing and in 2 cells of its face, in Ga, P₂ at 1.4 Å, Ga₂ at 2.7 Å", "the potential has no spin, and was given Mg in place of Mn"], "other_endings": ["in the same DFT with GaP ending in P, Ga₂ at 1.4 Å, P₂ at 2.7 Å, which ranks 0.98 J/m² behind: valence offset −1.17 eV, conduction offset −1.16 eV, dipole +0.57 eV and work of separation 0.48 J/m², with a bare ionisation energy of 6.70 eV for GaP and P–Mn nearest across (its joined cell's furthest atom, of P, moved 0.78 Å; less sure, for next to no gap in the joined cell and states deep in a bare slab's gap)"], "bonding": "shortest distance across 2.62 Å (P–Mn, the film's atom first); contacts within 1.17 times their covalent radii and 0.7 Å of both atoms' shortest: P–Mn 6.9 per nm² at 2.62 Å, Ga–Se 6.9 per nm² at 2.69 Å, Ga–Mn 6.9 per nm² at 2.92–2.94 Å", "magnetism": ["bulk MnSe is antiferromagnetic, with 4.4 µB on Mn, which came lowest from 3 collinear starts in VASP's r²SCAN before it was relaxed, by 59 meV for each magnetic atom; longer and non-collinear orders weren't tried, and the real crystal's may differ", "in our DFT code's spheres, which differ from VASP's, its magnetic atoms nearest the interface have 4.3 µB on Mn, against 4.3 µB on Mn at the bare face; inside the slab they have 4.4 µB on Mn", "MnSe's cells are counted as magnetic ones, and its slab's moments needn't cancel", "MnSe's spin–orbit shifts are for one arbitrary direction of its spins", "with spins started as in the bulk, the joined cell has 0.0 µB, and its parts 0.0"], "moments_of_the_structures_atoms_bohr_magnetons": [4.36, 0.02, -4.36, -0.02, 4.38, -0.01, -4.38, 0.01, 4.36, 0.0, -4.36, -0.0, 4.35, -0.0, -4.35, 0.0, 4.35, 0.0, -4.35, -0.0, 4.35, 0.0, -4.35, -0.0, 4.36, -0.0, -4.36, 0.0, 4.36, -0.0, -4.36, 0.01, 4.28, -0.01, -4.28, 0.01, 4.36, 0.02, -4.36, -0.02, 4.38, -0.01, -4.38, 0.01, 4.36, 0.0, -4.36, -0.0, 4.35, -0.0, -4.35, 0.0, 4.35, 0.0, -4.35, -0.0, 4.35, 0.0, -4.35, -0.0, 4.36, -0.0, -4.36, 0.0, 4.36, -0.01, -4.36, 0.0, 4.28, -0.01, -4.28, 0.01, -0.0, -0.0, 0.0, -0.0, -0.0, 0.0, 0.0, -0.0, 0.0, 0.0, -0.0, 0.0, 0.0, 0.0, 0.0, -0.0, -0.0, -0.0, 0.0, -0.0, -0.0, -0.0, -0.0, -0.01, -0.01, 0.01, -0.01, 0.01, 0.0, 0.0, -0.0, -0.0, -0.0, 0.0, 0.0, 0.0, -0.0, -0.0, 0.0, -0.0, -0.0, -0.0, -0.0, 0.0, 0.0, 0.0, -0.0, 0.0, 0.0, 0.0, 0.0, 0.01, 0.01, -0.01, 0.01, -0.01], "structure": {"cell_A": [[0.0, 7.63, 0.0], [-7.639, 0.0, 0.0], [0.0, 0.0, 56.0]], "symbols": "Mn Se Mn Se Mn Se Mn Se Mn Se Mn Se Mn Se Mn Se Mn Se Mn Se Mn Se Mn Se Mn Se Mn Se Mn Se Mn Se Mn Se Mn Se Mn Se Mn Se Mn Se Mn Se Mn Se Mn Se Mn Se Mn Se Mn Se Mn Se Mn Se Mn Se Mn Se Mn Se Mn Se Mn Se Mn Se Mn Se Ga P P Ga Ga P P Ga Ga P P Ga Ga P P Ga Ga P P Ga Ga P P Ga Ga P P Ga Ga P P Ga Ga P P Ga Ga P P Ga Ga P P Ga Ga P P Ga Ga P P Ga Ga P P Ga", "substrate_atoms": 72, "positions_from_the_learned_potential_A": [[-3.82, 7.61, 7.64], [-1.91, 1.88, 7.41], [-3.82, 3.79, 7.64], [-1.91, 5.69, 7.41], [-1.91, 1.88, 10.16], [-3.82, 3.79, 10.27], [-1.91, 5.7, 10.17], [-3.82, 7.6, 10.27], [-3.82, 3.79, 12.98], [-1.91, 5.7, 12.98], [-3.82, 7.6, 12.98], [-1.91, 1.88, 12.98], [-1.91, 5.7, 15.68], [-3.82, 7.61, 15.68], [-1.91, 1.88, 15.68], [-3.82, 3.79, 15.68], [-3.82, 7.61, 18.38], [-1.91, 1.89, 18.38], [-3.82, 3.8, 18.38], [-1.91, 5.7, 18.38], [-1.91, 1.89, 21.08], [-3.82, 3.8, 21.08], [-1.91, 5.71, 21.08], [-3.82, 7.62, 21.08], [-3.82, 3.81, 23.78], [-1.91, 5.71, 23.78], [-3.82, 7.62, 23.78], [-1.91, 1.9, 23.78], [-1.98, 5.72, 26.49], [-3.82, 0.05, 26.53], [-1.84, 1.9, 26.49], [-3.82, 3.75, 26.53], [-3.82, 0.2, 29.23], [-1.78, 1.9, 29.24], [-0.0, 4.01, 29.23], [-2.04, 5.71, 29.24], [-0.0, 7.61, 7.64], [-5.73, 1.88, 7.41], [-0.0, 3.79, 7.64], [-5.73, 5.69, 7.41], [-5.73, 1.88, 10.16], [-0.0, 3.79, 10.27], [-5.73, 5.7, 10.17], [-0.0, 7.6, 10.27], [-7.64, 3.79, 12.98], [-5.73, 5.7, 12.98], [-7.64, 7.6, 12.98], [-5.73, 1.88, 12.98], [-5.73, 5.7, 15.68], [-7.64, 7.61, 15.68], [-5.73, 1.88, 15.68], [-7.64, 3.79, 15.68], [-7.64, 7.61, 18.38], [-5.73, 1.89, 18.38], [-7.64, 3.8, 18.38], [-5.73, 5.7, 18.38], [-5.73, 1.89, 21.08], [-7.64, 3.8, 21.08], [-5.73, 5.71, 21.08], [-7.64, 7.62, 21.08], [-7.64, 3.81, 23.78], [-5.73, 5.71, 23.78], [-7.64, 7.62, 23.78], [-5.73, 1.9, 23.78], [-5.66, 5.71, 26.49], [-7.64, 7.56, 26.53], [-5.8, 1.9, 26.49], [-7.64, 3.86, 26.53], [-0.0, 7.42, 29.23], [-5.86, 1.9, 29.24], [-3.82, 3.6, 29.23], [-5.6, 5.71, 29.24], [-1.91, 7.62, 48.59], [-4.08, 7.63, 48.44], [-3.56, 3.81, 48.44], [-3.82, 1.9, 46.99], [-3.82, 5.72, 46.98], [-1.91, 5.72, 45.59], [-5.73, 5.71, 45.6], [-5.73, 3.81, 44.23], [-5.73, 7.63, 44.24], [-3.82, 7.62, 42.87], [-3.82, 3.81, 42.87], [-0.0, 5.71, 41.51], [-3.82, 5.71, 41.51], [-1.91, 5.71, 40.14], [-5.73, 5.71, 40.14], [-1.91, 7.62, 38.77], [-5.73, 7.62, 38.77], [-3.82, 7.62, 37.4], [-3.82, 3.81, 37.4], [-7.64, 5.71, 36.03], [-3.82, 5.72, 36.05], [-1.93, 5.71, 34.68], [-5.71, 5.71, 34.68], [-5.73, 3.81, 33.3], [-1.91, 3.81, 33.31], [-3.82, 0.23, 31.92], [-3.82, 3.57, 31.92], [-3.83, 5.71, 31.29], [-5.73, 3.81, 48.59], [-0.26, 3.81, 48.44], [-7.38, 7.63, 48.44], [-0.0, 5.72, 46.99], [-0.0, 1.9, 46.98], [-5.73, 1.91, 45.59], [-1.91, 1.9, 45.6], [-1.91, 7.63, 44.23], [-1.91, 3.81, 44.24], [-0.0, 3.81, 42.87], [-0.0, 7.62, 42.87], [-3.82, 1.9, 41.51], [-0.0, 1.9, 41.51], [-5.73, 1.9, 40.14], [-1.91, 1.9, 40.14], [-5.73, 3.81, 38.77], [-1.91, 3.81, 38.77], [-0.0, 3.81, 37.4], [-0.0, 7.62, 37.4], [-3.82, 1.9, 36.02], [-7.64, 1.9, 36.05], [-5.75, 1.9, 34.68], [-1.89, 1.9, 34.68], [-1.91, 7.62, 33.3], [-5.73, 7.62, 33.3], [-0.0, 4.05, 31.92], [-7.64, 7.38, 31.92], [-0.01, 1.9, 31.29]], "relaxed_positions_A": [[-3.82, 7.61, 7.64], [-1.91, 1.88, 7.41], [-3.82, 3.79, 7.64], [-1.91, 5.69, 7.41], [-1.91, 1.88, 10.16], [-3.82, 3.79, 10.27], [-1.91, 5.7, 10.17], [-3.82, 7.6, 10.27], [-3.82, 3.79, 12.98], [-1.91, 5.7, 12.98], [-3.82, 7.6, 12.98], [-1.91, 1.88, 12.98], [-1.91, 5.7, 15.68], [-3.82, 7.61, 15.68], [-1.91, 1.88, 15.68], [-3.82, 3.79, 15.68], [-3.82, 7.61, 18.38], [-1.91, 1.89, 18.38], [-3.82, 3.8, 18.38], [-1.91, 5.7, 18.38], [-1.91, 1.89, 21.08], [-3.82, 3.8, 21.08], [-1.91, 5.71, 21.08], [-3.82, 7.62, 21.08], [-3.82, 3.81, 23.78], [-1.91, 5.71, 23.78], [-3.82, 7.62, 23.78], [-1.91, 1.9, 23.78], [-1.97, 5.72, 26.49], [-3.82, 0.05, 26.51], [-1.85, 1.9, 26.49], [-3.82, 3.75, 26.52], [-3.82, 0.27, 29.26], [-1.77, 1.9, 29.19], [-0.0, 4.09, 29.26], [-2.05, 5.72, 29.19], [-0.0, 7.61, 7.64], [-5.73, 1.88, 7.41], [-0.0, 3.79, 7.64], [-5.73, 5.69, 7.41], [-5.73, 1.88, 10.16], [-0.0, 3.79, 10.27], [-5.73, 5.7, 10.17], [-0.0, 7.6, 10.27], [-7.64, 3.79, 12.98], [-5.73, 5.7, 12.98], [-7.64, 7.6, 12.98], [-5.73, 1.88, 12.98], [-5.73, 5.7, 15.68], [-7.64, 7.61, 15.68], [-5.73, 1.88, 15.68], [-7.64, 3.79, 15.68], [-7.64, 7.61, 18.38], [-5.73, 1.89, 18.38], [-7.64, 3.8, 18.38], [-5.73, 5.7, 18.38], [-5.73, 1.89, 21.08], [-7.64, 3.8, 21.08], [-5.73, 5.71, 21.08], [-7.64, 7.62, 21.08], [-7.64, 3.81, 23.78], [-5.73, 5.71, 23.78], [-7.64, 7.62, 23.78], [-5.73, 1.9, 23.78], [-5.67, 5.72, 26.49], [-7.64, 7.56, 26.52], [-5.79, 1.9, 26.49], [-7.64, 3.86, 26.51], [0.0, 7.36, 29.26], [-5.87, 1.9, 29.19], [-3.82, 3.55, 29.26], [-5.59, 5.72, 29.19], [-1.91, 7.62, 48.59], [-4.08, 7.63, 48.44], [-3.56, 3.81, 48.44], [-3.82, 1.9, 46.99], [-3.82, 5.72, 46.98], [-1.91, 5.72, 45.59], [-5.73, 5.71, 45.6], [-5.73, 3.81, 44.23], [-5.73, 7.62, 44.24], [-3.82, 7.62, 42.87], [-3.82, 3.81, 42.87], [-0.0, 5.71, 41.51], [-3.82, 5.71, 41.51], [-1.91, 5.71, 40.14], [-5.73, 5.71, 40.14], [-1.91, 7.62, 38.77], [-5.73, 7.62, 38.77], [-3.82, 7.62, 37.4], [-3.82, 3.81, 37.4], [-7.64, 5.71, 36.02], [-3.82, 5.71, 36.04], [-1.93, 5.71, 34.66], [-5.71, 5.71, 34.66], [-5.73, 3.81, 33.27], [-1.91, 3.81, 33.28], [-3.82, 0.25, 31.88], [-3.82, 3.55, 31.88], [-3.82, 5.71, 31.22], [-5.73, 3.81, 48.59], [-0.26, 3.81, 48.44], [-7.38, 7.63, 48.44], [-0.0, 5.72, 46.99], [0.0, 1.9, 46.98], [-5.73, 1.91, 45.59], [-1.91, 1.9, 45.6], [-1.91, 7.63, 44.23], [-1.91, 3.81, 44.24], [-0.0, 3.81, 42.87], [-0.0, 7.62, 42.87], [-3.82, 1.9, 41.51], [-0.0, 1.9, 41.51], [-5.73, 1.9, 40.14], [-1.91, 1.9, 40.14], [-5.73, 3.81, 38.77], [-1.91, 3.81, 38.77], [-0.0, 3.81, 37.4], [-0.0, 7.62, 37.4], [-3.82, 1.9, 36.02], [-7.64, 1.9, 36.04], [-5.75, 1.9, 34.66], [-1.89, 1.9, 34.66], [-1.91, 7.62, 33.27], [-5.73, 7.62, 33.27], [-0.0, 4.06, 31.88], [-7.64, 7.36, 31.88], [-0.0, 1.9, 31.22]], "largest_force_eV_per_A": 0.069}, "notes_on_the_results": {"warnings": ["GaP's bare levels, and so the dipole, are those of its partly filled plane, and may be far from a real surface's. So may the line-up, where the crystals hardly bond."]}, "run_times": ["structure search with the learned potential PET-MAD and D3 (128 atoms): 186 s on 16 vCPUs (Intel Xeon).", "r²SCAN+rVV10 potentials and edges of a bulk crystal in our DFT code, 2 runs (2 to 4 atoms): 3 to 10 s each on 16 vCPUs (AMD EPYC).", "HSE06 band edges of a bulk crystal in our DFT code, 2 runs (2 to 4 atoms): 8 to 18 s each on 16 vCPUs (AMD EPYC, Intel Xeon).", "r²SCAN+rVV10 relaxation of a slab in our DFT code, 5 runs (56 to 128 atoms): 35 to 600 s each on 16 vCPUs (AMD EPYC, Intel Xeon).", "r²SCAN+rVV10 single point of a slab in our DFT code, 2 runs (128 atoms): 192 to 243 s each on 60 vCPUs (Intel Xeon).", "r²SCAN+rVV10 single point of a slab in our DFT code, 3 runs (56 to 72 atoms): 42 to 150 s each on 16 vCPUs (AMD EPYC)."]}